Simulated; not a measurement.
{"property": "energy of slip along a plane", "host": "BP", "host_structure": "zinc-blende", "slip": "slip by 1/2[1 -1 0] on (1 1 1), in the shuffle set", "series": ["The slip by 1/2[1 -1 0] on (1 1 1), in the shuffle set in zinc-blende crystals", "Slip in zinc-blende BP"], "definition": "It's the generalised stacking-fault energy: the excess over the perfect crystal, for each unit of area, as the crystal above a plane slips on that below. Its highest value is the unstable fault energy, and isn't a dislocation's Peierls barrier. On the straight path the atoms and the cell relax only along the normal. Its second half mirrors its first. On the free path they also relax sideways, at right angles to the vector. No atom relaxes along the vector, and the plane keeps its smallest cell, so a lower route may exist.", "method": "r²SCAN, with plane waves and PAW, in a leaning periodic cell of 16 atoms with no vacuum, and one slip plane in its 21 Å. The learned potential PET-MAD mapped 121 shifts, up to 1.1 Å to either side of the straight path. Its lowest route gave the free path's starts. The plane waves faded out smoothly about a cutoff of 300 eV, with Gaussian smearing of 0.05 eV, and energies are taken to zero width. It was relaxed on 8×8×1 k-points, and its energy is on 14×14×1. The DFT code's search for lower electronic states ran on each final structure, and included magnetic ones. HSE06, PBEsol and LDA repeated the highest points as single points on r²SCAN's structures, at 300, 300 and 300 eV. The structures were scaled by 0.996 for PBEsol and 0.990 for LDA, which brings the pure host to that functional's own volume. HSE06 took the coarser mesh, and its energies add r²SCAN's change from that to the finer one. There is no spin–orbit coupling, and no vibration or temperature. Neighbours are listed out to 2.40 Å, or to 1.22 times the nearest one's distance if that is more.", "known_errors": "The energy of slip hasn't been checked against measurements. Cells half as long again moved six curves' tops by 0.3% on average. A search on a wider grid, with about four times the points, found no lower unbroken path for any of 20 curves drawn at random.", "geometry_r2SCAN": {"vector_in_the_printed_cells_ang": [1.604, -2.778, 0.0], "its_length_ang": 3.208, "gap_between_the_atomic_planes_ang": 1.964}, "straight_path": {"highest_energy_mJ_per_m2": {"r2SCAN": 3733, "HSE06": 3944, "PBEsol": 3481, "LDA": 3580}, "agreement": "The methods agree on the sign. They span 463, or 13% of their mean size.", "its_share_of_the_vector": 0.5, "steepest_slope_r2SCAN_GPa": 40.48, "curve_r2SCAN": {"share_of_the_vector": [0.083, 0.167, 0.25, 0.333, 0.417, 0.5], "energy_mJ_per_m2": [187, 746, 1636, 2698, 3494, 3733], "restoring_stress_GPa": [14.04, 27.54, 38.23, 38.4, 19.03, 0.0], "expansion_along_the_normal_ang": [0.0, 0.01, 0.04, 0.11, 0.25, 0.3], "gap_on_the_mesh_eV": [1.39, 1.12, 0.74, 0.14, 0.0, 0.0], "shortest_distance_across_the_plane_ang": ["B–P 1.98", "B–P 2.02", "B–P 2.12", "B–P 2.31", "B–P 2.61", "B–P 2.83"]}, "at_the_highest_point_r2SCAN": {"on_the_coarser_mesh_mJ_per_m2": 3750, "nearest_inequivalent_atoms": [{"element": "B", "height_ang": -3.71, "neighbours_ang": "3 P at 1.962, 1 P at 1.995", "bader_charge_e": 0.61}, {"element": "P", "height_ang": -1.71, "neighbours_ang": "3 B at 1.932, 1 B at 1.995", "bader_charge_e": -0.57}, {"element": "B", "height_ang": -1.16, "neighbours_ang": "3 P at 1.932", "bader_charge_e": 0.56}, {"element": "P", "height_ang": 1.16, "neighbours_ang": "3 B at 1.964", "bader_charge_e": -0.6}, {"element": "B", "height_ang": 1.82, "neighbours_ang": "3 P at 1.964, 1 P at 1.973", "bader_charge_e": 0.67}, {"element": "P", "height_ang": 3.79, "neighbours_ang": "3 B at 1.965, 1 B at 1.973", "bader_charge_e": -0.65}], "cell_ang": [[3.208, 0.0, 0.0], [1.604, 2.778, 0.0], [0.802, 0.463, 21.254]], "atoms_ang": ["P 4.812 2.778 0.837", "B 1.604 0.926 1.492", "P 1.604 0.926 3.457", "B 3.208 1.852 4.112", "P 3.208 1.852 6.079", "B 4.812 2.778 6.727", "P 4.812 2.778 8.722", "B 1.604 0.926 9.272", "P 4.010 2.315 11.602", "B 0.802 0.463 12.256", "P 0.802 0.463 14.229", "B 2.406 1.389 14.885", "P 2.406 1.389 16.849", "B 4.010 2.315 17.506", "P 4.010 2.315 19.470", "B 0.802 0.463 20.126"]}}, "free_path": {"highest_energy_mJ_per_m2": {"r2SCAN": 3550, "HSE06": 3756, "PBEsol": 3275, "LDA": 3364}, "agreement": "The methods agree on the sign. They span 481, or 14% of their mean size.", "its_share_of_the_vector": 0.5, "curve_r2SCAN": {"share_of_the_vector": [0.083, 0.167, 0.25, 0.333, 0.417, 0.5, 0.583, 0.667, 0.75, 0.833, 0.917], "energy_mJ_per_m2": [187, 742, 1621, 2658, 3371, 3550, 3371, 2658, 1621, 742, 187], "restoring_stress_GPa": [14.0, 27.3, 37.61, 36.65, 15.03, 0.0, -15.03, -36.64, -37.61, -27.3, -14.0], "expansion_along_the_normal_ang": [0.0, 0.01, 0.03, 0.1, 0.22, 0.27, 0.22, 0.1, 0.03, 0.01, 0.0], "move_to_the_side_ang": [-0.01, -0.05, -0.1, -0.19, -0.38, -0.5, -0.38, -0.19, -0.1, -0.05, -0.01], "gap_on_the_mesh_eV": [1.38, 1.1, 0.67, 0.04, 0.0, 0.0, 0.0, 0.04, 0.67, 1.1, 1.38], "shortest_distance_across_the_plane_ang": ["B–P 1.98", "B–P 2.02", "B–P 2.12", "B–P 2.31", "B–P 2.60", "B–P 2.83", "B–P 2.60", "B–P 2.31", "B–P 2.12", "B–P 2.02", "B–P 1.98"]}, "at_the_highest_point_r2SCAN": {"on_the_coarser_mesh_mJ_per_m2": 3570, "nearest_inequivalent_atoms": [{"element": "B", "height_ang": -3.69, "neighbours_ang": "3 P at 1.963, 1 P at 1.991", "bader_charge_e": 0.62}, {"element": "P", "height_ang": -1.7, "neighbours_ang": "1 B at 1.921, 2 B at 1.939, 1 B at 1.991", "bader_charge_e": -0.59}, {"element": "B", "height_ang": -1.15, "neighbours_ang": "1 P at 1.921, 2 P at 1.939", "bader_charge_e": 0.55}, {"element": "P", "height_ang": 1.15, "neighbours_ang": "1 B at 1.952, 2 B at 1.973", "bader_charge_e": -0.59}, {"element": "B", "height_ang": 1.81, "neighbours_ang": "1 P at 1.952, 3 P at 1.972", "bader_charge_e": 0.67}, {"element": "P", "height_ang": 3.77, "neighbours_ang": "3 B at 1.965, 1 B at 1.969", "bader_charge_e": -0.65}], "cell_ang": [[3.208, 0.0, 0.0], [1.604, 2.778, 0.0], [0.371, 0.214, 21.22]], "atoms_ang": ["P 4.937 2.851 0.852", "B 1.729 0.999 1.508", "P 1.729 0.998 3.472", "B 3.332 1.924 4.127", "P 3.335 1.925 6.094", "B 4.939 2.852 6.744", "P 4.876 2.815 8.734", "B 1.657 0.957 9.289", "P 3.728 2.152 11.582", "B 0.507 0.293 12.241", "P 0.498 0.288 14.210", "B 2.100 1.212 14.868", "P 2.101 1.213 16.831", "B 3.704 2.139 17.488", "P 3.704 2.138 19.452", "B 0.496 0.286 20.108"]}}, "perfect_crystal_r2SCAN": {"space_group": "F-43m (216)", "unstrained_cell_to_which_the_indices_refer": {"a_ang": 4.536, "b_ang": 4.536, "c_ang": 4.536, "alpha": 90.0, "beta": 90.0, "gamma": 90.0}, "bulk_modulus_at_fixed_shape_and_sites_GPa": 169, "unstrained_gap_eV": 1.41, "atoms": [{"element": "P", "neighbours_ang": "4 B at 1.964", "bader_charge_e": -0.68}, {"element": "B", "neighbours_ang": "4 P at 1.964", "bader_charge_e": 0.68}]}, "run_times": ["r²SCAN relaxation of the perfect crystal, in the DFT code (2 atoms): 7 s on 8 vCPUs (AMD EPYC).", "a search of paths of slip on the learned potential PET-MAD (10 atoms): 22 s on 16 vCPUs (AMD EPYC).", "r²SCAN single points of the perfect crystal, in the DFT code (16 atoms): 10 s on 8 vCPUs (AMD EPYC).", "r²SCAN relaxations and single points along a slip, in the DFT code, 3 runs (16 atoms): 19 to 176 s each on 16 vCPUs (AMD EPYC).", "HSE06 single points on r²SCAN's structures, in the DFT code (16 atoms): 21 s on one H200.", "PBEsol search for the perfect crystal's volume, in the DFT code (2 atoms): 4 s on 8 vCPUs (AMD EPYC).", "PBEsol single points on r²SCAN's structures, in the DFT code (16 atoms): 15 s on 16 vCPUs (AMD EPYC).", "LDA search for the perfect crystal's volume, in the DFT code (2 atoms): 3 s on 8 vCPUs (AMD EPYC).", "LDA single points on r²SCAN's structures, in the DFT code (16 atoms): 13 s on 16 vCPUs (AMD EPYC)."]}